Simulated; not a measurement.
{"material": "Cmcm BaZnOS(011) on R3m InSe(0001)", "family": "junctions of semiconductors and insulators", "design": {"substrate": "InSe R3m", "film": "BaZnOS", "fit": 1}, "method": "One abrupt interface between two stoichiometric slabs in vacuum, at 0 K, with the film strained to the substrate. Indices are on the axes of each space group's standard setting. Each crystal was relaxed beforehand in r²SCAN+rVV10 in VASP. The learned potential PET-MAD ranked its faces and endings, and with D3 chose the arrangement, and but for magnetic metals and some other magnets set the film's thinning and inner displacements and each slab's far face, which DFT holds as they are. r²SCAN+rVV10 in our DFT code (PAW, 480 eV, dipole correction) relaxed up to 6 Å on each side of the interface, and the same atoms of each slab alone, for up to three pairs of endings. The values are those of the pair with the highest work of separation less the cost of its two cuts, which is the potential's less what the bare slabs gain in DFT. Band edges are those of the unstrained bulk crystals in HSE06, plus any spin–orbit shift from r²SCAN in VASP, lined up by the atoms' potentials in each slab's middle, and followed to the interface along any field there.", "check_against_measurements": {"summary": "The valence offsets were compared with published measurements on 103 pairs, whatever face was measured, and the conduction offsets on 40, many of them derived from measured gaps. They were 0.91 and 0.93 eV off (root mean square). Half of the valence offsets were within 0.38 eV, but 19 missed by over 1 eV, and the worst by 3.9 eV. Sorted afterwards, those with a face that is said to be made neutral by a partly filled plane, or with a warning of a field, did no better than predicting no change, and those with a gap of over 6 eV were about 1.2 eV off. The work and the dipole are unchecked. About a fifth of the library was added after this comparison: most of its magnets, ordered alloys and semimetals, every crystal of over 24 atoms, and those with Pr, Nd or a noble gas.", "properties": {"valence offset": {"bar": "missed, with a mean error in a change of 0.92 eV, against a bar of 0.35 and 1.76 for predicting no change", "least_change_taken_as_resolved": "0.95 eV"}, "conduction offset": {"bar": "missed, with a mean error in a change of 0.70 eV, against a bar of 0.35 and 1.42 for predicting no change", "least_change_taken_as_resolved": "0.95 eV"}}}, "known_limit": "Our DFT code often warns that a k-mesh, which is shifted off Γ, lacks the crystal's symmetry. For 107 bulk crystals with that warning, the HSE06 gaps were within 0.1 eV of VASP's. Its effect on the slabs is untested.", "warnings": ["Nothing tests how far the two crystals would react in time, or whether this interface could be grown. Other faces, endings or oxygen contents can give very different values."], "caution": "Some of these results are doubtful; see the notes after them.", "substrate": {"formula": "InSe", "space_group": "R3m", "lattice_lengths_A": [4.022, 4.022, 25.297], "face": "(0001)", "cells_in_the_ending": 1, "outer_planes_before_relaxing": "Se, In at 1.3 Å", "on_the_relaxed_bare_face": "each element's outermost atom lies at a depth of 0.0 Å for Se and 1.3 Å for In", "hse06_gap_eV": 1.12, "r2scan_rvv10_gap_without_spin_orbit_coupling_eV": 0.8, "spin_orbit_coupling_included": true, "bare_ionisation_energy_eV": 5.68, "bare_electron_affinity_eV": 4.56}, "film": {"formula": "BaZnOS", "space_group": "Cmcm", "lattice_lengths_A": [3.932, 12.838, 6.094], "face": "(011)", "cells_in_the_ending": 1, "outer_planes_before_relaxing": "BaZn, S at 0.5 Å, O₂ at 0.8 Å, S at 1.1 Å", "on_the_relaxed_bare_face": "each element's outermost atom lies at a depth of 0.0 Å for S, 0.1 Å for Zn, 0.1 Å for Ba and 0.6 Å for O", "note": "The lattice lengths are the unstrained crystal's, and the bare levels the strained film's.", "hse06_gap_eV": 3.38, "r2scan_rvv10_gap_without_spin_orbit_coupling_eV": 2.62, "spin_orbit_coupling_included": true, "bare_ionisation_energy_eV": 4.88, "bare_electron_affinity_eV": 1.5}, "fit": "1 cell of BaZnOS(011) on 4 of InSe(0001), with [100] along [1-210], in 56.0 Å² and 104 atoms; the film is strained by +2.3% and −2.0% in the plane and +0.3% along its normal", "values": {"valence_offset_eV": 0.62, "conduction_offset_eV": 2.87, "work_of_separation_J_per_m2": 0.33, "shortest_distance_across_A": 3.47, "interface_dipole_eV": -0.18, "alignment": "staggered (type II), with the lower conduction edge in InSe and the higher valence edge in BaZnOS"}, "standard_errors": {"valence_offset_eV": 0.2, "conduction_offset_eV": 0.2, "interface_dipole_eV": 0.2}, "definitions": {"valence_offset_eV": "The film's valence edge less the substrate's.", "conduction_offset_eV": "The film's conduction edge less the substrate's.", "work_of_separation_J_per_m2": "The energy to part the interface into two relaxed slabs, with the film still strained.", "shortest_distance_across_A": "The shortest distance between an atom of the substrate and one of the film.", "interface_dipole_eV": "How far joining raises the film's levels against the substrate's, from where a common vacuum level puts them.", "standard_errors": "Rough allowances for tied endings, a field in a slab, charge in r²SCAN's bands or a semimetal's gap on the k-mesh. They aren't statistical, and leave out the method's own error."}, "search": ["the learned potential PET-MAD, with D3's dispersion, relaxed 32 placings, and has a work of separation of 0.45 J/m² for this one", "InSe ends, before relaxing and in one cell of its face, in Se, In at 1.3 Å", "BaZnOS ends, before relaxing and in one cell of its face, in BaZn, S at 0.5 Å, O₂ at 0.8 Å, S at 1.1 Å"], "other_endings": [], "bonding": "shortest distance across 3.47 Å (S–Se, the film's atom first); contacts within 1.17 times their covalent radii and 0.7 Å of both atoms' shortest: Ba–Se 5.4 per nm² at 3.61–3.90 Å", "structure": {"cell_A": [[4.022, 0.0, 0.0], [0.0, 13.933, 0.0], [0.0, 0.0, 56.0]], "symbols": "Se In In Se Se In In Se Se In In Se Se In In Se Se In In Se Se In In Se Se In In Se Se In In Se Se In In Se Se In In Se Se In In Se Se In In Se Zn Ba S O O S Ba Zn Zn Ba S O O S Ba Zn Zn Ba S O O S Ba Zn Zn Ba S O O S Ba Zn Zn Ba S O O S Ba Zn Zn Ba S O O S Ba Zn Zn Ba S O O S Ba Zn", "substrate_atoms": 48, "positions_from_the_learned_potential_A": [[2.02, 3.49, 6.67], [0.0, 2.33, 7.94], [4.02, 2.32, 10.74], [4.02, 0.0, 12.01], [4.02, 2.32, 15.11], [2.01, 1.16, 16.38], [2.01, 1.16, 19.17], [4.02, 2.32, 20.44], [2.01, 1.16, 23.54], [4.02, 13.93, 24.77], [2.02, 3.55, 27.58], [2.02, 1.17, 28.79], [0.0, 6.97, 6.67], [2.02, 5.81, 7.94], [2.01, 5.81, 10.74], [2.01, 3.48, 12.01], [2.01, 5.81, 15.11], [0.0, 4.64, 16.38], [4.02, 4.64, 19.17], [2.01, 5.81, 20.44], [4.02, 4.64, 23.54], [2.01, 3.5, 24.8], [0.0, 6.92, 27.6], [0.01, 4.61, 28.94], [2.02, 10.46, 6.67], [0.0, 9.29, 7.94], [4.02, 9.29, 10.74], [4.02, 6.97, 12.01], [4.02, 9.29, 15.11], [2.01, 8.13, 16.38], [2.01, 8.13, 19.17], [4.02, 9.29, 20.44], [2.01, 8.13, 23.54], [4.02, 6.96, 24.81], [2.02, 10.42, 27.66], [2.02, 8.07, 28.89], [0.0, 0.01, 6.67], [2.02, 12.78, 7.94], [2.01, 12.77, 10.74], [2.01, 10.45, 12.01], [2.01, 12.77, 15.11], [0.0, 11.61, 16.38], [4.02, 11.61, 19.17], [2.01, 12.77, 20.44], [4.02, 11.61, 23.54], [2.01, 10.45, 24.84], [0.01, 13.84, 27.55], [0.01, 11.61, 28.94], [0.0, 11.34, 49.3], [0.01, 4.38, 49.23], [2.02, 10.19, 49.33], [2.01, 5.97, 48.74], [0.01, 12.95, 48.38], [2.02, 2.02, 48.56], [0.01, 8.02, 47.99], [0.01, 0.91, 48.01], [2.02, 5.7, 46.8], [2.02, 12.6, 46.78], [0.01, 4.66, 46.21], [0.01, 0.65, 45.98], [2.01, 7.5, 46.05], [0.01, 10.28, 45.71], [2.02, 2.35, 45.23], [2.02, 9.27, 45.16], [0.01, 0.08, 44.09], [0.01, 6.96, 44.04], [2.02, 12.95, 43.57], [2.02, 8.81, 43.24], [0.01, 1.85, 43.25], [2.02, 4.69, 42.92], [0.01, 10.67, 42.45], [0.01, 3.62, 42.4], [2.02, 8.33, 41.33], [2.02, 1.28, 41.28], [0.01, 7.26, 40.81], [0.01, 3.12, 40.48], [2.02, 10.1, 40.49], [0.01, 12.94, 40.16], [2.02, 4.98, 39.69], [2.02, 11.86, 39.64], [0.01, 2.64, 38.57], [0.01, 9.52, 38.52], [2.02, 1.58, 38.05], [2.02, 11.37, 37.72], [0.01, 4.41, 37.73], [2.02, 7.25, 37.4], [0.01, 13.23, 36.93], [0.01, 6.18, 36.88], [2.02, 10.93, 35.78], [2.02, 3.91, 35.72], [0.01, 9.91, 35.27], [0.01, 5.63, 34.98], [2.02, 12.72, 34.99], [0.01, 1.62, 34.76], [2.02, 7.57, 34.17], [2.02, 0.59, 34.19], [0.01, 5.33, 32.93], [4.01, 12.25, 32.96], [2.02, 4.21, 32.45], [2.02, 0.23, 32.28], [0.01, 7.23, 32.56], [2.01, 10.03, 31.82], [0.02, 1.86, 31.62], [0.0, 8.87, 31.71]], "relaxed_positions_A": [[2.02, 3.49, 6.67], [0.0, 2.33, 7.94], [4.02, 2.32, 10.74], [4.02, 0.0, 12.01], [4.02, 2.32, 15.11], [2.01, 1.16, 16.38], [2.01, 1.16, 19.17], [4.02, 2.32, 20.44], [2.01, 1.16, 23.54], [4.02, 13.93, 24.78], [2.01, 3.54, 27.58], [2.01, 1.16, 28.77], [0.0, 6.97, 6.67], [2.02, 5.81, 7.94], [2.01, 5.81, 10.74], [2.01, 3.48, 12.01], [2.01, 5.81, 15.11], [0.0, 4.64, 16.38], [4.02, 4.64, 19.17], [2.01, 5.81, 20.44], [4.02, 4.64, 23.54], [2.01, 3.49, 24.8], [0.0, 6.92, 27.59], [0.0, 4.61, 28.91], [2.02, 10.46, 6.67], [0.0, 9.29, 7.94], [4.02, 9.29, 10.74], [4.02, 6.97, 12.01], [4.02, 9.29, 15.11], [2.01, 8.13, 16.38], [2.01, 8.13, 19.17], [4.02, 9.29, 20.44], [2.01, 8.13, 23.54], [4.02, 6.96, 24.81], [2.01, 10.42, 27.68], [2.01, 8.05, 28.86], [0.0, 0.01, 6.67], [2.02, 12.78, 7.94], [2.01, 12.77, 10.74], [2.01, 10.45, 12.01], [2.01, 12.77, 15.11], [0.0, 11.61, 16.38], [4.02, 11.61, 19.17], [2.01, 12.77, 20.44], [4.02, 11.61, 23.54], [2.01, 10.45, 24.85], [0.0, 13.85, 27.54], [0.0, 11.62, 28.92], [0.0, 11.36, 49.3], [0.0, 4.4, 49.23], [2.01, 10.2, 49.33], [2.01, 5.99, 48.74], [0.0, 12.96, 48.38], [2.02, 2.04, 48.56], [0.01, 8.03, 47.99], [0.01, 0.93, 48.01], [2.02, 5.72, 46.8], [2.02, 12.62, 46.78], [0.0, 4.68, 46.21], [0.0, 0.67, 45.99], [2.01, 7.52, 46.05], [0.0, 10.3, 45.71], [2.02, 2.37, 45.23], [2.02, 9.28, 45.16], [0.01, 0.1, 44.09], [0.01, 6.98, 44.04], [2.02, 12.96, 43.57], [2.02, 8.83, 43.25], [0.01, 1.87, 43.25], [2.02, 4.71, 42.92], [0.01, 10.69, 42.45], [0.01, 3.63, 42.4], [2.02, 8.35, 41.33], [2.02, 1.29, 41.28], [0.01, 7.28, 40.81], [0.0, 3.14, 40.48], [2.02, 10.12, 40.49], [0.01, 12.95, 40.16], [2.02, 5.0, 39.69], [2.02, 11.88, 39.64], [0.01, 2.66, 38.57], [0.01, 9.54, 38.52], [2.02, 1.59, 38.05], [2.02, 11.39, 37.72], [0.01, 4.43, 37.73], [2.02, 7.27, 37.4], [0.01, 13.25, 36.93], [0.01, 6.2, 36.88], [2.02, 10.94, 35.8], [2.02, 3.92, 35.74], [0.01, 9.93, 35.23], [0.01, 5.64, 34.97], [2.02, 12.72, 34.95], [0.01, 1.64, 34.76], [2.02, 7.58, 34.21], [2.02, 0.6, 34.19], [0.01, 5.35, 32.95], [4.03, 12.26, 33.01], [2.02, 4.27, 32.39], [2.02, 0.26, 32.28], [0.01, 7.26, 32.58], [2.02, 10.07, 31.68], [0.01, 1.88, 31.69], [0.01, 8.91, 31.77]], "largest_force_eV_per_A": 0.029}, "notes_on_the_results": {"warnings": ["In r²SCAN's narrower gaps the two crystals' bands overlap, so charge that passes between them may make the offsets too small."]}, "run_times": ["structure search with the learned potential PET-MAD and D3 (104 atoms): 114 s on 16 vCPUs (Intel Xeon).", "r²SCAN+rVV10 potentials and edges of a bulk crystal in our DFT code, 2 runs (4 to 8 atoms): 7 to 8 s each on 16 vCPUs (Intel Xeon).", "HSE06 band edges of a bulk crystal in our DFT code, 2 runs (4 to 8 atoms): 10 to 13 s each on 16 vCPUs (AMD EPYC).", "r²SCAN+rVV10 relaxation of a slab in our DFT code, 3 runs (48 to 104 atoms): 44 to 991 s each on 16 vCPUs (AMD EPYC, Intel Xeon).", "r²SCAN+rVV10 single point of a slab in our DFT code, 3 runs (48 to 104 atoms): 28 to 192 s each on 16 vCPUs (AMD EPYC)."]}